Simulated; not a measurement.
{"material": "Fddd TiSi₂(001) on I-42m Ag₂BaGeS₄(110)", "family": "metals on semiconductors and insulators", "design": {"substrate": "Ag2BaGeS4", "film": "TiSi2", "fit": 1}, "method": "One abrupt interface between two stoichiometric slabs in vacuum, at 0 K, with the film strained to the substrate. Indices are on the axes of each space group's standard setting. Each crystal was relaxed beforehand in r²SCAN+rVV10 in VASP. The learned potential PET-MAD ranked its faces and endings, and with D3 chose the arrangement, and but for magnetic metals and some other magnets set the film's thinning and inner displacements and each slab's far face, which DFT holds as they are. r²SCAN+rVV10 in our DFT code (PAW, 480 eV, dipole correction) relaxed up to 6 Å on each side of the interface, and the same atoms of each slab alone, for up to three pairs of endings. The values are those of the pair with the highest work of separation less the cost of its two cuts, which is the potential's less what the bare slabs gain in DFT. Band edges are those of the unstrained bulk crystals in HSE06, plus any spin–orbit shift from r²SCAN in VASP, lined up by the atoms' potentials in each slab's middle, and followed to the interface along any field there.", "check_against_measurements": {"summary": "The barriers were compared with published measurements on 249 pairs, whatever face was measured and with a pair's two barriers related by its measured gap, and were 0.45 eV off for electrons and 0.53 for holes (root mean square), with the largest misses on wide gaps. Their differences between two substrates under one metal beat predicting none, though for electrons only narrowly without the gaps of over 5 eV, but those between two metals on one substrate didn't: they were 0.44 eV off against 0.38, though 70% of those measured at 0.2 eV or more had the right sign. The works were compared with those of 62 pairs, mostly from liquid drops on ceramics or glass and then raised by 28% (the median by which the solid metals' calculated surface energies exceed their liquids' measured surface tensions), and were 0.76 J/m² too high on average, most of all on nitrides, SiC and diamond, and their differences were worse than predicting none (1.04 against 0.54 J/m²). The dipole is unchecked. Where two metals' barriers were calculated to differ by 0.65 eV or more, the measured difference was typically a third of that, so a ranking of metals is the calculation's, and may not hold in real contacts. The 25 electron barriers that were calculated at 0.6 eV or less, with 1.5 eV or more for holes, were 0.5 eV too low on average. About a fifth of the library was added after this comparison: most of its magnets, ordered alloys and semimetals, every crystal of over 24 atoms, and those with Pr, Nd or a noble gas. Eleven electron barriers with those metals, seven of them Cr's, were then 0.77 eV off, or 0.43 without Cr on BN, which was 2.2 eV too low. Three more were stopped unfinished.", "properties": {"electron barrier": {"bar": "missed, with an error in a change of substrate of 0.63 eV, against a bar of 0.40 and 1.31 for predicting no change", "least_change_taken_as_resolved": "0.65 eV"}, "hole barrier": {"bar": "missed, with an error in a change of substrate of 0.80 eV, against a bar of 0.40 and 1.71 for predicting no change", "least_change_taken_as_resolved": "0.8 eV"}}, "failed": {"a barrier's change between two metals on one substrate": "an error of 0.44 eV, against a bar of 0.40 and 0.38 for predicting no change", "work of separation": "an error in a change of 1.04 J/m², against a bar of 0.45 and 0.54 for predicting no change"}}, "known_limit": "Against measurements of liquid metals on crystals with a gap, this method's works of separation did worse than predicting no change. They are those of ideal, clean faces, and can be many times the measured ones, above all on diamond, SiC and nitrides. Our DFT code often warns that a k-mesh, which is shifted off Γ, lacks the crystal's symmetry. For 107 bulk crystals with that warning, the HSE06 gaps were within 0.1 eV of VASP's. Its effect on the slabs is untested.", "warnings": ["Nothing tests how far the two crystals would react in time, or whether this interface could be grown. Other faces, endings or oxygen contents can give very different values."], "caution": "Some of these results are doubtful; see the notes after them.", "substrate": {"formula": "Ag2BaGeS4", "space_group": "I-42m", "lattice_lengths_A": [6.813, 6.813, 8.001], "face": "(110)", "cells_in_the_ending": 1, "outer_planes_before_relaxing": "Ag, S at 0.6 Å, BaGeS₂ at 2.4 Å (the cut goes through a plane of Ag₂, and leaves it partly filled, with Ag)", "on_the_relaxed_bare_face": "each element's outermost atom lies at a depth of 0.0 Å for S, 0.1 Å for Ag, 1.8 Å for Ge and 2.0 Å for Ba", "hse06_gap_eV": 1.63, "r2scan_rvv10_gap_without_spin_orbit_coupling_eV": 0.98, "spin_orbit_coupling_included": true, "bare_ionisation_energy_eV": 4.81, "bare_electron_affinity_eV": 3.19}, "film": {"formula": "TiSi2", "space_group": "Fddd", "lattice_lengths_A": [4.777, 8.226, 8.508], "face": "(001)", "cells_in_the_ending": 1, "outer_planes_before_relaxing": "TiSi₂, TiSi₂ at 2.1 Å", "on_the_relaxed_bare_face": "each element's outermost atom lies at a depth of 0.0 Å for Ti and 0.0 Å for Si", "note": "The lattice lengths are the unstrained crystal's, and the bare levels the strained film's.", "bare_work_function_eV": 3.75}, "fit": "4 cells of TiSi₂(001) on 2 of Ag₂BaGeS₄(110), with [010] along [001], in 77.1 Å² and 152 atoms; the film is strained by +0.8% and −2.7% in the plane and +0.4% along its normal", "values": {"electron_barrier_eV": 0.66, "hole_barrier_eV": 0.97, "work_of_separation_J_per_m2": 1.25, "shortest_distance_across_A": 2.47, "interface_dipole_eV": -0.09}, "standard_errors": {}, "definitions": {"electron_barrier_eV": "The substrate's conduction edge less the Fermi level.", "hole_barrier_eV": "The Fermi level less the substrate's valence edge.", "work_of_separation_J_per_m2": "The energy to part the interface into two relaxed slabs, with the film still strained.", "shortest_distance_across_A": "The shortest distance between an atom of the substrate and one of the film.", "interface_dipole_eV": "How far joining raises the film's levels against the substrate's, from where a common vacuum level puts them."}, "search": ["the learned potential PET-MAD, with D3's dispersion, relaxed 32 placings, and has a work of separation of 1.33 J/m² for this one", "Ag₂BaGeS₄ ends, before relaxing and in one cell of its face, in Ag, S at 0.6 Å, BaGeS₂ at 2.4 Å (the cut goes through a plane of Ag₂, and leaves it partly filled, with Ag)", "TiSi₂ ends, before relaxing and in one cell of its face, in TiSi₂, TiSi₂ at 2.1 Å"], "other_endings": [], "bonding": "shortest distance across 2.47 Å (Si–Ag, the film's atom first); contacts within 1.17 times their covalent radii and 0.7 Å of both atoms' shortest: Si–Ag 5.2 per nm² at 2.47–2.65 Å, Ti–S 2.6 per nm² at 2.53–2.64 Å, Ti–Ag 5.2 per nm² at 2.90–3.11 Å", "structure": {"cell_A": [[5.112, 6.155, 0.0], [-7.412, 6.155, 0.0], [0.0, 0.0, 50.4]], "symbols": "Ag S Ba Ge S S S Ag Ag S Ba Ge S S S Ag Ag S Ba Ge S S S Ag Ag S Ba Ge S S S Ag Ag S Ba Ge S S S Ag Ag S Ba Ge S S S Ag Ag S Ba Ge S S S Ag Ag S Ba Ge S S S Ag Ag S Ba Ge S S S Ag Ag S Ba Ge S S S Ag Ti Si Si Ti Si Si Ti Si Si Ti Si Si Ti Si Si Ti Si Si Ti Si Si Ti Si Si Ti Si Si Ti Si Si Ti Si Si Ti Si Si Ti Si Si Ti Si Si Ti Si Si Ti Si Si Ti Si Si Ti Si Si Ti Si Si Ti Si Si Ti Si Si Ti Si Si Ti Si Si Ti Si Si", "substrate_atoms": 80, "positions_from_the_learned_potential_A": [[1.85, 6.5, 7.4], [1.58, 2.25, 7.25], [-2.24, 12.25, 9.25], [-4.86, 9.14, 9.1], [2.07, 5.14, 9.32], [-2.66, 8.95, 9.08], [-5.67, 8.23, 10.98], [-0.88, 2.73, 11.52], [-4.02, 6.48, 11.66], [-3.09, 11.31, 12.18], [-4.86, 9.23, 13.99], [0.0, 0.0, 13.99], [-1.76, 8.29, 13.99], [1.06, 5.95, 13.99], [-3.1, 11.35, 15.82], [-4.28, 6.16, 16.4], [-0.57, 3.08, 16.4], [1.76, 2.12, 16.98], [0.0, 0.0, 18.8], [-4.86, 9.23, 18.8], [1.95, 5.21, 18.8], [-2.65, 9.03, 18.8], [1.76, 2.12, 20.63], [-0.57, 3.08, 21.21], [-4.28, 6.16, 21.21], [-3.1, 11.35, 21.79], [2.56, 3.08, 23.62], [0.0, 0.0, 23.62], [-1.76, 8.29, 23.62], [1.06, 5.95, 23.62], [-3.06, 11.32, 25.45], [-3.99, 6.45, 25.94], [-0.83, 2.73, 26.08], [-5.64, 8.19, 26.61], [5.07, 6.11, 28.44], [-4.83, 9.2, 28.41], [1.99, 5.18, 28.25], [-2.64, 9.02, 28.56], [1.49, 2.2, 30.16], [1.8, 5.66, 30.64], [-4.41, 6.5, 7.4], [0.43, 8.4, 7.25], [-1.09, 6.09, 9.25], [1.4, 9.14, 9.1], [-4.19, 5.14, 9.32], [-1.51, 2.8, 9.08], [0.59, 8.23, 10.98], [-2.03, 8.88, 11.52], [2.24, 6.48, 11.66], [-1.94, 5.16, 12.18], [-3.71, 3.08, 13.99], [-1.15, 6.16, 13.99], [-0.61, 2.13, 13.99], [-5.21, 5.95, 13.99], [-1.95, 5.19, 15.82], [1.98, 6.16, 16.4], [-1.72, 9.23, 16.4], [0.61, 8.27, 16.98], [-1.15, 6.16, 18.8], [-3.71, 3.08, 18.8], [-4.31, 5.21, 18.8], [-1.5, 2.87, 18.8], [0.61, 8.27, 20.63], [-1.72, 9.23, 21.21], [1.98, 6.16, 21.21], [-1.95, 5.19, 21.79], [-3.71, 3.08, 23.62], [-1.15, 6.16, 23.62], [-0.61, 2.13, 23.62], [-5.21, 5.95, 23.62], [-1.92, 5.16, 25.45], [2.26, 6.47, 25.9], [-2.0, 8.91, 26.11], [0.57, 8.17, 26.65], [-1.16, 6.07, 28.42], [1.46, 9.13, 28.44], [-4.33, 5.09, 28.28], [-1.46, 2.87, 28.51], [0.68, 8.05, 30.32], [-4.38, 5.81, 30.58], [-4.45, 5.62, 43.15], [-7.18, 6.24, 43.12], [-5.42, 8.08, 43.12], [-1.54, 11.0, 41.03], [-0.27, 1.25, 41.01], [-4.92, 6.91, 41.01], [-6.31, 7.16, 38.9], [-4.59, 9.24, 38.9], [-2.91, 11.23, 38.9], [-4.1, 7.93, 36.8], [-5.83, 5.86, 36.82], [0.62, 2.31, 36.8], [-4.44, 5.62, 34.74], [-7.11, 6.17, 34.71], [-5.49, 8.24, 34.7], [1.5, 3.26, 32.41], [-0.15, 1.2, 32.6], [-4.93, 6.99, 32.66], [-0.74, 2.54, 43.15], [-3.48, 3.16, 43.12], [-1.71, 5.0, 43.12], [2.16, 7.93, 41.03], [-3.98, 4.33, 41.01], [-1.22, 3.83, 41.01], [-2.6, 4.08, 38.9], [-0.88, 6.16, 38.9], [0.8, 8.15, 38.9], [-0.39, 4.84, 36.78], [-2.12, 2.76, 36.79], [-3.06, 5.4, 36.81], [-0.75, 2.53, 34.68], [-3.42, 3.02, 34.68], [-1.79, 5.06, 34.68], [-2.28, 6.39, 32.6], [-3.95, 4.3, 32.61], [-1.46, 3.8, 32.52], [-0.04, 7.16, 43.15], [-2.77, 7.78, 43.12], [-1.01, 9.62, 43.12], [-2.25, 6.39, 41.03], [-3.27, 8.95, 41.01], [-0.51, 8.45, 41.01], [-1.9, 8.7, 38.9], [-5.29, 4.63, 38.9], [-3.61, 6.61, 38.9], [0.32, 9.47, 36.81], [-1.39, 7.39, 36.76], [-2.38, 10.0, 36.79], [-0.05, 7.13, 34.59], [-2.74, 7.71, 34.68], [-1.05, 9.72, 34.71], [-1.46, 11.04, 32.61], [-3.2, 8.9, 32.56], [-0.62, 8.6, 32.53], [-3.75, 10.24, 43.15], [0.93, 4.7, 43.12], [2.7, 6.54, 43.12], [1.46, 3.31, 41.03], [0.43, 5.87, 41.01], [3.19, 5.37, 41.01], [1.81, 5.62, 38.9], [-1.59, 1.55, 38.9], [0.09, 3.53, 38.9], [3.99, 6.39, 36.78], [2.29, 4.3, 36.79], [1.32, 6.93, 36.76], [-3.74, 10.26, 34.67], [1.01, 4.59, 34.64], [2.63, 6.61, 34.6], [2.1, 7.93, 32.45], [0.19, 5.55, 32.55], [3.41, 5.43, 32.48]], "relaxed_positions_A": [[1.85, 6.5, 7.4], [1.58, 2.25, 7.25], [-2.24, 12.25, 9.25], [-4.86, 9.14, 9.1], [2.07, 5.14, 9.32], [-2.66, 8.95, 9.08], [-5.67, 8.23, 10.98], [-0.88, 2.73, 11.52], [-4.02, 6.48, 11.66], [-3.09, 11.31, 12.18], [-4.86, 9.23, 13.99], [0.0, 0.0, 13.99], [-1.76, 8.29, 13.99], [1.06, 5.95, 13.99], [-3.1, 11.35, 15.82], [-4.28, 6.16, 16.4], [-0.57, 3.08, 16.4], [1.76, 2.12, 16.98], [0.0, 0.0, 18.8], [-4.86, 9.23, 18.8], [1.95, 5.21, 18.8], [-2.65, 9.03, 18.8], [1.76, 2.12, 20.63], [-0.57, 3.08, 21.21], [-4.28, 6.16, 21.21], [-3.1, 11.35, 21.79], [2.56, 3.08, 23.62], [0.0, 0.0, 23.62], [-1.76, 8.29, 23.62], [1.06, 5.95, 23.62], [-3.07, 11.31, 25.44], [-4.0, 6.42, 25.94], [-0.81, 2.73, 26.06], [-5.63, 8.17, 26.6], [5.08, 6.07, 28.42], [-4.84, 9.17, 28.41], [2.02, 5.16, 28.28], [-2.64, 8.95, 28.56], [1.47, 2.17, 30.14], [1.8, 5.68, 30.69], [-4.41, 6.5, 7.4], [0.43, 8.4, 7.25], [-1.09, 6.09, 9.25], [1.4, 9.14, 9.1], [-4.19, 5.14, 9.32], [-1.51, 2.8, 9.08], [0.59, 8.23, 10.98], [-2.03, 8.88, 11.52], [2.24, 6.48, 11.66], [-1.94, 5.16, 12.18], [-3.71, 3.08, 13.99], [-1.15, 6.16, 13.99], [-0.61, 2.13, 13.99], [-5.21, 5.95, 13.99], [-1.95, 5.19, 15.82], [1.98, 6.16, 16.4], [-1.72, 9.23, 16.4], [0.61, 8.27, 16.98], [-1.15, 6.16, 18.8], [-3.71, 3.08, 18.8], [-4.31, 5.21, 18.8], [-1.5, 2.87, 18.8], [0.61, 8.27, 20.63], [-1.72, 9.23, 21.21], [1.98, 6.16, 21.21], [-1.95, 5.19, 21.79], [-3.71, 3.08, 23.62], [-1.15, 6.16, 23.62], [-0.61, 2.13, 23.62], [-5.21, 5.95, 23.62], [-1.92, 5.15, 25.44], [2.24, 6.44, 25.92], [-2.01, 8.9, 26.11], [0.58, 8.17, 26.62], [-1.13, 6.05, 28.41], [1.5, 9.1, 28.41], [-4.29, 5.07, 28.28], [-1.42, 2.85, 28.47], [0.76, 8.0, 30.25], [-4.46, 5.87, 30.55], [-4.45, 5.64, 43.23], [-7.19, 6.26, 43.2], [-5.42, 8.1, 43.2], [-1.55, 11.03, 41.11], [-0.27, 1.27, 41.09], [-4.93, 6.93, 41.09], [-6.31, 7.18, 38.98], [-4.59, 9.27, 38.98], [-2.91, 11.25, 38.98], [-4.11, 7.96, 36.87], [-5.81, 5.88, 36.88], [0.59, 2.33, 36.85], [-4.44, 5.66, 34.76], [-7.12, 6.18, 34.76], [-5.51, 8.24, 34.74], [1.42, 3.29, 32.42], [-0.18, 1.14, 32.65], [-4.97, 7.03, 32.69], [-0.75, 2.57, 43.23], [-3.48, 3.18, 43.2], [-1.72, 5.03, 43.2], [2.16, 7.95, 41.11], [-3.98, 4.35, 41.09], [-1.22, 3.86, 41.09], [-2.6, 4.1, 38.98], [-0.89, 6.19, 38.98], [0.79, 8.17, 38.98], [-0.39, 4.86, 36.84], [-2.12, 2.79, 36.85], [-3.08, 5.42, 36.87], [-0.77, 2.55, 34.71], [-3.43, 3.06, 34.73], [-1.77, 5.1, 34.73], [-2.37, 6.47, 32.66], [-3.96, 4.31, 32.63], [-1.53, 3.89, 32.53], [-0.04, 7.18, 43.23], [-2.78, 7.8, 43.2], [-1.01, 9.64, 43.2], [-2.25, 6.41, 41.11], [-3.28, 8.97, 41.09], [-0.52, 8.47, 41.09], [-1.9, 8.72, 38.98], [-5.3, 4.65, 38.98], [-3.62, 6.63, 38.98], [0.32, 9.49, 36.88], [-1.4, 7.41, 36.85], [-2.39, 10.03, 36.88], [-0.04, 7.16, 34.66], [-2.76, 7.76, 34.75], [-1.06, 9.74, 34.79], [-1.41, 11.01, 32.63], [-3.29, 8.98, 32.58], [-0.59, 8.61, 32.67], [-3.75, 10.26, 43.23], [0.93, 4.72, 43.2], [2.69, 6.57, 43.2], [1.45, 3.33, 41.11], [0.43, 5.89, 41.09], [3.19, 5.39, 41.09], [1.81, 5.64, 38.98], [-1.59, 1.57, 38.98], [0.09, 3.56, 38.98], [3.99, 6.4, 36.85], [2.27, 4.32, 36.88], [1.33, 6.96, 36.82], [-3.76, 10.27, 34.76], [1.0, 4.63, 34.68], [2.65, 6.6, 34.65], [2.15, 7.92, 32.5], [0.14, 5.62, 32.6], [3.46, 5.24, 32.46]], "largest_force_eV_per_A": 0.051}, "notes_on_the_results": {"warnings": ["Ag₂BaGeS₄'s bare levels, and so the dipole, are those of its partly filled plane, and may be far from a real surface's. So may the line-up, where the crystals hardly bond."]}, "run_times": ["structure search with the learned potential PET-MAD and D3 (152 atoms): 287 s on 16 vCPUs (AMD EPYC).", "r²SCAN+rVV10 potentials and edges of a bulk crystal in our DFT code (8 atoms): 5 s on 16 vCPUs (AMD EPYC).", "HSE06 band edges of a bulk crystal in our DFT code (8 atoms): 12 s on 16 vCPUs (AMD EPYC).", "r²SCAN+rVV10 relaxation of a slab in our DFT code, 3 runs (72 to 152 atoms): 29 to 395 s each on 16 vCPUs (AMD EPYC).", "r²SCAN+rVV10 single point of a slab in our DFT code, 3 runs (72 to 152 atoms): 20 to 483 s each on 16 vCPUs (AMD EPYC, Intel Xeon)."]}